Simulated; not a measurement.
{"reaction": "Rh(hfac)(CO)2 + CH3CH2I → Rh(C2H5)(hfac)I(CO)2", "what": "Oxidative addition in the gas: the metal inserts into the C–I bond of CH3CH2I.", "abbreviations": {"hfac": "hexafluoroacetylacetonate, C5HO2F6"}, "about": "One reaction of two uncharged molecules in the gas. The first is a precursor for atomic layer or chemical vapour deposition, a fragment of one or the product of its earlier exchanges, and the other a co-reactant, etchant, by-product or radical that it may meet. Such reactions run where doses overlap, and are only analogues of those on a surface. The reaction was listed by rule, so the same pair may react faster in another way, and its molecules may never have been made. Each is taken as a monomer, though some, such as BH3 and many of Al's, dimerise. Formulas show which atoms are joined, and no multiple bonds.", "method": {"program": "PySCF 2.15.1, in Gaussian basis sets with density fitting. Elements beyond Kr have scalar-relativistic core potentials, and lighter ones no relativity.", "search": "The learned potential OrbMol-v2 searched each molecule's shapes, conformers and spins. It sought the path from random guesses with the bonds half made, and by drawing the free molecules together, and followed each saddle down on both sides. Isomers of one complex are taken to interconvert freely.", "structures": "The lowest few forms of each molecule and the lowest path's saddles were relaxed in ωB97X-D3(BJ), in def2-TZVP with def2-SVP on C and H. So were that path's intermediates, and the reactants' complex and the deepest one where the potential binds them by over 34 kJ/mol, in one whole spin. That functional also gave the harmonic vibrations (by finite differences), the dipoles, the Mayer bond orders and the Hirshfeld charges, whose free atoms are spherical, spin-restricted Hartree–Fock ones.", "energies": "Single points on those structures in def2-TZVPD, with no counterpoise correction. ωB97M-V is the main method, and each molecule has the spin that is lowest in it. Open shells are unrestricted, and so is a singlet saddle, pair's complex or molecule with a partly filled d shell, where ωB97X-D3(BJ) finds that lower. Those states were tested for stability only in that functional, from which the others start. The d⁰ molecules of Cr, Ru and Os were tested too, unless a doubt says otherwise, but are taken as open shells only where all four functionals prefer that by 8 kJ/mol or more, since exact exchange favours it. Other singlet molecules are restricted and untested. r²SCAN has no exact exchange, and usually puts barriers too low. Spin–orbit coupling is left out, but for the levels of free O, OH and halogen atoms, which are from separate first-order PBE0 runs in our DFT code.", "thermal_terms": "Ideal gases at 1 bar, of rigid rotors with unscaled harmonic vibrations, each in one conformer. The entropy of modes under about 100 cm⁻¹ is damped by Grimme's formula. All the methods share these terms.", "rates": "Transition-state theory from the free reactants over each saddle, with Eckart's tunnelling. That is in series with their meeting, as hard spheres 5 Å across, and with the products' parting, by detailed balance with such a meeting (or for a single product, with its falling apart at kT/h). They're forward rates, in the limit of high pressure, with any complex in a steady state. An error of 10 kJ/mol changes one eightfold at 300 °C. The shared entropies' error can be tenfold too, and isn't in the spread."}, "known_errors": ["Against measurements on small molecules, ωB97M-V missed three of our five marks. Its reaction enthalpies are off by 7 kJ/mol on average (8%) in 27 cases with no transition metal, which passed, and by 20 (24%) in 14 with one, which missed. Its 16 rates of abstraction are off threefold on average, which passed. Its 12 other rates are off twentyfold, and their changes between like cases by 106%, which missed. The worst are its only two of transition metals: Ti(NMe2)4 with NH3 is ten million times too slow, for no known reason, and Fe(CO)4 with H2, which changes spin, 20,000 times too fast. Its 20 activation energies are off by 7 kJ/mol (42%), which missed. In that order CCSD(T), which lacks that Ti case, is off by 6%, 16%, elevenfold, eightfold and 21%. Four more cases have no calculated rate. Nearly all the rates are of silanes and germanes, and none is of Mo, W, Ru, Rh or Ir, nor of an exchange between centres, a silylation, an addition to an oxo or a transfer of O.", "In 47 random cases with a rate, most of them small, a separate search from other random starts gave one over ten times higher in 1 (2%), by 300,000 times, and over ten times lower in 2.", "DFT refines only the potential's lowest saddle for a stage, unless that fails. "], "molecules": {"Rh(hfac)(CO)2": {"spin": "singlet", "charges_e": ["Rh +0.25"], "dipole_D": 1.22, "symmetry_number": 2}, "CH3CH2I": {"spin": "singlet", "reacting_bonds": ["C–I 2.13 Å, order 1.03"], "charges_e": ["C -0.08"], "dipole_D": 1.91, "symmetry_number": 1}, "Rh(C2H5)(hfac)I(CO)2": {"spin": "singlet", "reacting_bonds": ["Rh–C 2.09 Å, order 0.96", "Rh–I 2.60 Å, order 0.96"], "charges_e": ["Rh +0.40"], "dipole_D": 4.6, "symmetry_number": 1}}, "the_parted_bond_in_the_product": "C–I 3.33 Å, order 0.00", "reaction_enthalpy_at_298_K_kJ_mol": {"ωB97M-V": -9.1, "PW6B95-D3(BJ)": -4.0, "PBE0-D3(BJ)": -7.1, "r²SCAN-D4": -27.4, "range": "23.4 kJ/mol, 197% of their mean size", "signs": "agree"}, "of_which_zero_point_kJ_mol": 3.7, "reaction_entropy_at_298_K_J_mol_K": -182.2, "ωB97M-V_reaction_free_energy_at_1_bar_kJ_mol": {"100 °C": 59.7, "200 °C": 79.0, "300 °C": 98.1, "400 °C": 117.1}, "paths": [{"whole_spin": "singlet", "tries": 176, "path": "The lowest found. A lower one may exist.", "stages": [{"saddle_between": "the reactants' complex and the product, by descents in DFT", "imaginary_mode_cm-1": "350i", "enthalpy_over_the_free_reactants_at_298_K_kJ_mol": {"ωB97M-V": 136.8, "PW6B95-D3(BJ)": 126.7, "PBE0-D3(BJ)": 127.7, "r²SCAN-D4": 110.3, "range": "26.5 kJ/mol, 21% of their mean size", "signs": "agree"}, "of_which_zero_point_kJ_mol": -4.3, "entropy_at_298_K_J_mol_K": -170.3, "parting": ["C–I 2.55 Å, order 0.58"], "forming": ["Rh–C 2.56 Å, order 0.37", "Rh–I 2.58 Å, order 0.73"], "charge_on_the_first_reactants_atoms_e": -0.12, "structure_Å": "Rh 0.00 0.00 0.00; C 0.47 0.43 -1.74; O 0.78 0.67 -2.81; C -1.86 0.39 -0.31; O -2.96 0.60 -0.46; O -0.41 -2.49 -0.24; C -0.36 -3.19 0.76; C -0.41 -2.80 2.14; H -0.41 -3.59 2.89; C -0.48 -1.50 2.59; O -0.47 -0.39 1.97; C -0.61 -1.27 4.11; F -1.72 -0.57 4.39; F 0.44 -0.55 4.56; F -0.65 -2.40 4.83; C -0.21 -4.73 0.54; F -0.25 -5.05 -0.76; F -1.19 -5.40 1.17; F 0.96 -5.16 1.04; C 1.58 2.02 2.45; H 2.60 1.79 2.78; H 0.88 1.36 2.98; H 1.33 3.06 2.73; C 1.41 1.91 0.96; H 2.20 2.32 0.34; H 0.43 2.25 0.62; I 2.49 -0.36 0.57"}]}], "rates": {"°C": [100, 200, 300, 400], "log10_rate_constant_cm3_per_molecule_and_s": {"ωB97M-V": [-34.6, -30.5, -27.8, -25.9], "PW6B95-D3(BJ)": [-33.2, -29.4, -26.9, -25.1], "PBE0-D3(BJ)": [-33.3, -29.5, -27.0, -25.2], "r²SCAN-D4": [-30.9, -27.6, -25.4, -23.8], "range": [3.7, 2.9, 2.4, 2.1]}, "ωB97M-V_log10_chance_per_collision": [-24.9, -20.9, -18.2, -16.4], "ωB97M-V_limited_at_300_°C_by": "a saddle", "ωB97M-V_tunnelling_factor_at_the_highest_saddle": [1.1, 1.1, 1.0, 1.0]}, "doubts": ["A single product has to lose its energy in collisions, so at a reactor's low pressure the rate can be far lower, or the product may fall apart in another way.", "Only side-on paths were sought, and none by attack on the carbon's back or by radicals."], "run_times": ["search over shapes, conformers and spins, with the learned potential OrbMol-v2, 2 runs (8 to 19 atoms): 19 to 76 s each on 4 vCPUs (AMD EPYC).", "ωB97X-D3(BJ) relaxations and vibrations, and single points in four functionals, in PySCF, 2 runs (19 to 27 atoms): 2,607 to 13,553 s each on 32 vCPUs (AMD EPYC, Intel Xeon).", "ωB97X-D3(BJ) relaxations and vibrations, and single points in four functionals, in PySCF (8 atoms): 100 s on 4 vCPUs (AMD EPYC).", "search over shapes, conformers and spins, with the learned potential OrbMol-v2 (27 atoms): 270 s on 16 vCPUs (AMD EPYC).", "search for a reaction's path, with the learned potential OrbMol-v2, 2 runs (27 atoms): 1,431 to 1,557 s each on 16 vCPUs (AMD EPYC).", "ωB97X-D3(BJ) saddle search and vibrations, and single points in four functionals, in PySCF (27 atoms): 31,399 s on 32 vCPUs (Intel Xeon)."]}